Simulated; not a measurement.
{"formula": "La2SbO5F", "space_group": "P2_1/c", "property": "band gap", "method": {"name": "HSE06, without phonons or spin–orbit coupling, but for the values that name the coupling", "program": "dft", "known_error": "In our tests on crystals other than halides to which it gave 4 to 6 eV, HSE06 missed 14 measured band gaps by 0.4 eV on average, nearly always too narrow, and 28 edges of absorption by as much, either way."}, "notes": ["The change that spin–orbit coupling makes to the gap is from HSE06 made self-consistent with it.", "Coordinates of k are in the reciprocal axes of the conventional cell."], "values": {"band_gap_eV": 5.64, "gap_type": "indirect", "valence_top_at": "zone-boundary point k = (0, 0.5, 0)", "conduction_bottom_at": "Γ", "least_direct_gap_eV": 5.72, "least_direct_gap_at": "Γ", "band_gap_with_spin_orbit_eV": 5.64, "least_direct_gap_with_spin_orbit_eV": 5.71}, "structure": {"cell": {"a": 7.101, "b": 6.702, "c": 12.071, "beta": 122.01}, "sites": [["La", "4e", 0.0298, 0.2167, 0.411], ["La", "4e", 0.4098, 0.088, 0.286], ["Sb", "4e", 0.2902, 0.6454, 0.4289], ["O", "4e", 0.0103, 0.0696, 0.2103], ["O", "4e", 0.2322, 0.5528, 0.5642], ["O", "4e", 0.272, 0.5819, 0.9769], ["O", "4e", 0.3496, 0.7316, 0.2935], ["O", "4e", 0.378, 0.1487, 0.9278], ["F", "4e", 0.2219, 0.1164, 0.6441]], "relaxed_in": "r²SCAN", "starting_structure": "a guess, made by putting other elements into another crystal's structure, and relaxing or resizing it with learned potentials"}, "ground_state": {"method": "r²SCAN", "program": "dft", "energy_above_hull_meV_per_atom": 0, "band_gap_eV": 4.56, "band_gap_with_spin_orbit_eV": 4.57, "magnetic_order": "none"}, "run_times": {"this_property": ["HSE06 single point with band energies (36 atoms, 12 k-points, bands at 7 k-points): 62 s on 16 vCPUs (Intel Xeon).", "HSE06 single point (36 atoms, 8 k-points): 19 s on 16 vCPUs (Intel Xeon).", "HSE06+SOC single point (36 atoms, 8 k-points): 2.5 min on 32 vCPUs (Intel Xeon).", "Together these used 1.7 vCPU-hours."]}}